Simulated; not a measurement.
{"series": "Ions by the loss of NEt2 from M(NEt2)4, in the gas", "what_changes": "the central atom, M", "about": "These values are gathered from the members' own records, and the series may have further members that aren't given here. A pair of members is compared in the methods that have both. The methods disagree on it if two put it in opposite orders, each by more than any stated margin, and it's otherwise too close to tell if one is within that margin. Signs are counted likewise. A percentage is null where the mean size is within the margin. Agreement between methods doesn't show that they're right.", "quantities": [{"quantity": "the threshold at 0 K of dissociative attachment, with the electron on what is lost, in eV", "methods_and_checks": ["A threshold is the least energy that an electron has to bring for the parts at rest, with no barrier or resonance calculated, and a negative one means that the step gives out energy. Single points in PySCF, in a triple-zeta basis with diffuse functions (quadruple zeta for CCSD(T)), on ωB97X-D3(BJ) structures, with a shared spin–orbit shift and, unless the value is vertical, zero-point energy. A member may never have been made. Each ion has the lowest form that any start reached. Other isomers weren't searched for, and may lie lower. Thresholds of attachment aren't checked against measurements."], "members": [{"member": "e⁻ + Ti(NEt2)4 → Ti(NEt2)3 + NEt2⁻", "ωB97M-V": 2.53, "PBE0-D3(BJ)": 2.59, "r²SCAN-D4": 2.61, "B2GP-PLYP-D3(BJ)": 2.92}, {"member": "e⁻ + Zr(NEt2)4 → Zr(NEt2)3 + NEt2⁻", "ωB97M-V": 3.18, "PBE0-D3(BJ)": 3.06, "r²SCAN-D4": 2.86, "B2GP-PLYP-D3(BJ)": 3.25}, {"member": "e⁻ + Hf(NEt2)4 → Hf(NEt2)3 + NEt2⁻", "ωB97M-V": 3.52, "PBE0-D3(BJ)": 3.34, "r²SCAN-D4": 3.18, "B2GP-PLYP-D3(BJ)": 3.53}], "agreement": {"margin": 0.05, "all methods": {"on_each_member's_sign": {"agree": 3, "disagree": 0}, "on_each_pair's_order": {"agree": 3, "disagree": 0}}, "PBE0-D3(BJ) against ωB97M-V": {"on_each_member's_sign": {"agree": 3, "disagree": 0}, "on_each_pair's_order": {"agree": 3, "disagree": 0}, "mean_difference": -0.08, "mean_absolute_difference_as_percent_of_the_mean_size": 3.9, "mean_absolute_difference_in_changes_between_members_as_percent_of_their_mean_size": 24.2}, "r²SCAN-D4 against ωB97M-V": {"on_each_member's_sign": {"agree": 3, "disagree": 0}, "on_each_pair's_order": {"agree": 3, "disagree": 0}, "mean_difference": -0.193, "mean_absolute_difference_as_percent_of_the_mean_size": 8.0, "mean_absolute_difference_in_changes_between_members_as_percent_of_their_mean_size": 42.4}, "B2GP-PLYP-D3(BJ) against ωB97M-V": {"on_each_member's_sign": {"agree": 3, "disagree": 0}, "on_each_pair's_order": {"agree": 3, "disagree": 0}, "mean_difference": 0.157, "mean_absolute_difference_as_percent_of_the_mean_size": 5.1, "mean_absolute_difference_in_changes_between_members_as_percent_of_their_mean_size": 38.4}}}]}